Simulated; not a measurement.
{"material": "P4₂/mnm MgF₂(110) on I4/mmm Bi₂O₂Se(101)", "family": "junctions of semiconductors and insulators", "design": {"substrate": "Bi2O2Se", "film": "MgF2", "fit": 1}, "method": "One abrupt interface between two stoichiometric slabs in vacuum, at 0 K, with the film strained to the substrate. Indices are on the axes of each space group's standard setting. Each crystal was relaxed beforehand in r²SCAN+rVV10 in VASP. The learned potential PET-MAD ranked its faces and endings, and with D3 chose the arrangement, and but for magnetic metals and some other magnets set the film's thinning and inner displacements and each slab's far face, which DFT holds as they are. r²SCAN+rVV10 in our DFT code (PAW, 480 eV, dipole correction) relaxed up to 6 Å on each side of the interface, and the same atoms of each slab alone, for up to three pairs of endings. The values are those of the pair with the highest work of separation less the cost of its two cuts, which is the potential's less what the bare slabs gain in DFT. Band edges are those of the unstrained bulk crystals in HSE06, plus any spin–orbit shift, lined up by the atoms' potentials in each slab's middle, and followed to the interface along any field there. The spin–orbit shifts of Bi₂O₂Se are HSE06's own, on that build. They're how far the whole zone's edges move, against the mean potential, when the coupling is turned on.", "check_against_measurements": {"summary": "The valence offsets were compared with published measurements on 103 pairs, whatever face was measured, and the conduction offsets on 40, many of them derived from measured gaps. They were 0.91 and 0.93 eV off (root mean square). Half of the valence offsets were within 0.38 eV, but 19 missed by over 1 eV, and the worst by 3.9 eV. Sorted afterwards, those with a face that is said to be made neutral by a partly filled plane, or with a warning of a field, did no better than predicting no change, and those with a gap of over 6 eV were about 1.2 eV off. The work and the dipole are unchecked. About a fifth of the library was added after this comparison: most of its magnets, ordered alloys and semimetals, every crystal of over 24 atoms, and those with Pr, Nd or a noble gas.", "properties": {"valence offset": {"bar": "missed, with a mean error in a change of 0.92 eV, against a bar of 0.35 and 1.76 for predicting no change", "least_change_taken_as_resolved": "0.95 eV"}, "conduction offset": {"bar": "missed, with a mean error in a change of 0.70 eV, against a bar of 0.35 and 1.42 for predicting no change", "least_change_taken_as_resolved": "0.95 eV"}}}, "known_limit": "Our DFT code often warns that a k-mesh, which is shifted off Γ, lacks the crystal's symmetry. For 107 bulk crystals with that warning, the HSE06 gaps were within 0.1 eV of VASP's. Its effect on the slabs is untested.", "warnings": ["Nothing tests how far the two crystals would react in time, or whether this interface could be grown. Other faces, endings or oxygen contents can give very different values."], "caution": "Some of these results are doubtful; see the notes after them.", "substrate": {"formula": "Bi2O2Se", "space_group": "I4/mmm", "lattice_lengths_A": [3.884, 3.884, 12.224], "face": "(101)", "cells_in_the_ending": 1, "outer_planes_before_relaxing": "Bi, O at 0.4 Å, Se at 1.3 Å, O at 2.2 Å", "on_the_relaxed_bare_face": "each element's outermost atom lies at a depth of 0.0 Å for Bi, 0.2 Å for O and 1.1 Å for Se", "hse06_gap_eV": 0.86, "r2scan_rvv10_gap_without_spin_orbit_coupling_eV": 0.85, "spin_orbit_coupling_included": true, "bare_ionisation_energy_eV": 4.83, "bare_electron_affinity_eV": 3.98}, "film": {"formula": "MgF2", "space_group": "P4_2/mnm", "lattice_lengths_A": [4.586, 4.586, 3.027], "face": "(110)", "cells_in_the_ending": 1, "outer_planes_before_relaxing": "F, Mg₂F₂ at 1.3 Å, F at 2.6 Å", "on_the_relaxed_bare_face": "each element's outermost atom lies at a depth of 0.0 Å for F and 1.2 Å for Mg", "note": "The lattice lengths are the unstrained crystal's, and the bare levels the strained film's.", "hse06_gap_eV": 9.63, "r2scan_rvv10_gap_without_spin_orbit_coupling_eV": 8.14, "spin_orbit_coupling_included": false, "bare_ionisation_energy_eV": 11.69, "bare_electron_affinity_eV": 2.06}, "fit": "4 cells of MgF₂(110) on 3 of Bi₂O₂Se(101), with [1-1-2] along [1-3-1], in 74.7 Å² and 234 atoms; the film is strained by −1.1% and −3.7% in the plane and +1.4% along its normal", "values": {"valence_offset_eV": -5.78, "conduction_offset_eV": 3.0, "work_of_separation_J_per_m2": 0.42, "shortest_distance_across_A": 1.99, "interface_dipole_eV": 1.08, "alignment": "straddling (type I), with the lower conduction edge in Bi₂O₂Se and the higher valence edge in Bi₂O₂Se"}, "standard_errors": {}, "definitions": {"valence_offset_eV": "The film's valence edge less the substrate's.", "conduction_offset_eV": "The film's conduction edge less the substrate's.", "work_of_separation_J_per_m2": "The energy to part the interface into two relaxed slabs, with the film still strained.", "shortest_distance_across_A": "The shortest distance between an atom of the substrate and one of the film.", "interface_dipole_eV": "How far joining raises the film's levels against the substrate's, from where a common vacuum level puts them."}, "search": ["the learned potential PET-MAD, with D3's dispersion, relaxed 32 placings, and has a work of separation of 0.49 J/m² for this one", "Bi₂O₂Se ends, before relaxing and in one cell of its face, in Bi, O at 0.4 Å, Se at 1.3 Å, O at 2.2 Å", "MgF₂ ends, before relaxing and in one cell of its face, in F, Mg₂F₂ at 1.3 Å, F at 2.6 Å"], "other_endings": [], "bonding": "shortest distance across 1.99 Å (Mg–O, the film's atom first); contacts within 1.17 times their covalent radii and 0.7 Å of both atoms' shortest: Mg–O 1.3 per nm² at 1.99 Å", "structure": {"cell_A": [[-5.827, -6.413, 0.0], [5.827, -6.413, 0.0], [0.0, 0.0, 56.0]], "symbols": "Bi O Se O Bi Bi O Se O Bi Bi O Se O Bi Bi O Se O Bi Bi O Se O Bi Bi O Se O Bi Bi O Se O Bi Bi O Se O Bi Bi O Se O Bi Bi O Se O Bi Bi O Se O Bi Bi O Se O Bi Bi O Se O Bi Bi O Se O Bi Bi O Se O Bi Bi O Se O Bi Bi O Se O Bi Bi O Se O Bi F Mg Mg F F F F Mg Mg F F F F Mg Mg F F F F Mg Mg F F F F Mg Mg F F F F Mg Mg F F F F Mg Mg F F F F Mg Mg F F F F Mg Mg F F F F Mg Mg F F F F Mg Mg F F F F Mg Mg F F F F Mg Mg F F F F Mg Mg F F F F Mg Mg F F F F Mg Mg F F F F Mg Mg F F F F Mg Mg F F F F Mg Mg F F F F Mg Mg F F F F Mg Mg F F F F Mg Mg F F F F Mg Mg F F F F Mg Mg F F F", "substrate_atoms": 90, "positions_from_the_learned_potential_A": [[-1.96, -5.06, 7.08], [-0.0, -3.82, 7.25], [3.89, -6.99, 8.18], [-1.94, -4.18, 9.06], [-0.0, -2.99, 9.26], [-1.94, -5.95, 10.65], [0.0, -4.66, 10.94], [3.88, -8.12, 11.86], [-1.94, -5.21, 12.78], [-0.0, -4.01, 13.16], [-0.0, -0.59, 14.25], [-0.0, -5.8, 14.63], [-1.94, -2.88, 15.56], [-1.94, -6.38, 16.48], [-0.0, -5.18, 16.87], [-0.0, -1.76, 17.95], [3.88, -6.97, 18.33], [-1.94, -4.06, 19.26], [-0.0, -1.15, 20.19], [-0.0, -6.36, 20.57], [-0.0, -2.94, 21.65], [3.88, -8.15, 22.04], [-1.96, -5.24, 22.9], [-0.03, -2.28, 23.92], [3.84, -7.4, 24.14], [-0.01, -3.83, 25.64], [-2.03, -2.66, 25.88], [-2.03, -6.24, 26.54], [-0.0, -2.94, 27.66], [4.05, -7.93, 27.76], [1.93, -5.06, 7.08], [-1.94, -10.23, 7.25], [-3.88, -6.99, 8.18], [1.94, -4.18, 9.06], [-1.94, -9.4, 9.26], [1.94, -5.95, 10.65], [3.88, -4.66, 10.94], [-3.88, -8.12, 11.86], [1.94, -5.21, 12.78], [-1.94, -10.42, 13.16], [-1.94, -7.0, 14.25], [3.88, -5.8, 14.63], [1.94, -2.88, 15.56], [1.94, -6.38, 16.48], [3.88, -5.18, 16.87], [-1.94, -8.17, 17.95], [-3.88, -6.97, 18.33], [1.94, -4.06, 19.26], [-1.94, -7.56, 20.19], [3.88, -6.36, 20.57], [-1.94, -9.35, 21.65], [-3.88, -8.15, 22.04], [1.94, -5.23, 22.9], [-1.93, -8.67, 23.89], [-3.85, -7.36, 24.14], [-1.89, -10.25, 25.61], [1.97, -2.71, 25.78], [1.94, -6.24, 26.5], [-1.87, -9.4, 27.67], [-3.79, -8.16, 27.75], [-0.02, -11.47, 7.08], [1.94, -10.23, 7.25], [0.01, -6.99, 8.18], [-0.0, -10.59, 9.06], [1.94, -9.4, 9.26], [-0.0, -12.37, 10.65], [-3.88, -4.66, 10.94], [-0.0, -8.12, 11.86], [-0.0, -11.62, 12.78], [1.94, -10.42, 13.16], [1.94, -7.0, 14.25], [-3.88, -5.8, 14.63], [-0.0, -9.3, 15.56], [-0.0, -12.8, 16.48], [-3.88, -5.18, 16.87], [1.94, -8.17, 17.95], [-0.0, -6.97, 18.33], [-0.0, -10.47, 19.26], [1.94, -7.56, 20.19], [-3.88, -6.36, 20.57], [1.94, -9.35, 21.65], [-0.0, -8.15, 22.04], [-0.01, -11.64, 22.92], [1.94, -8.67, 23.85], [0.08, -7.37, 24.13], [1.93, -10.28, 25.89], [0.05, -9.02, 25.83], [0.02, -12.68, 26.57], [1.73, -9.59, 28.03], [-0.03, -7.98, 27.78], [1.73, -3.44, 48.92], [1.73, -6.65, 47.45], [-2.64, -9.86, 47.73], [3.19, -5.43, 47.7], [3.19, -7.88, 47.67], [1.73, -3.45, 46.31], [1.73, -6.65, 45.55], [1.73, -3.45, 44.32], [3.19, -6.65, 44.23], [3.19, -8.58, 44.28], [3.19, -4.73, 44.27], [1.73, -6.66, 42.95], [1.73, -3.44, 42.28], [1.73, -6.65, 40.97], [-2.64, -9.86, 40.97], [3.19, -5.37, 40.98], [3.19, -7.93, 40.97], [1.73, -3.45, 39.66], [1.73, -6.65, 39.0], [1.73, -3.45, 37.69], [3.19, -6.65, 37.69], [3.19, -8.58, 37.69], [3.19, -4.73, 37.68], [1.73, -6.66, 36.37], [1.73, -3.44, 35.71], [1.73, -6.67, 34.39], [-2.63, -9.86, 34.44], [3.18, -5.37, 34.34], [3.2, -7.93, 34.39], [1.73, -3.42, 33.12], [1.73, -6.7, 32.38], [1.72, -3.48, 31.23], [3.16, -6.69, 31.03], [3.18, -8.66, 30.69], [3.2, -4.71, 31.03], [1.72, -6.65, 29.76], [-1.18, -3.44, 48.92], [-1.18, -6.65, 47.45], [0.28, -3.45, 47.73], [0.28, -5.43, 47.7], [0.28, -7.88, 47.67], [-1.18, -3.45, 46.31], [-1.18, -6.65, 45.55], [-1.18, -3.45, 44.32], [0.28, -6.65, 44.23], [0.28, -8.58, 44.28], [0.28, -4.73, 44.27], [-1.18, -6.66, 42.95], [-1.18, -3.44, 42.28], [-1.18, -6.65, 40.97], [0.28, -3.45, 40.97], [0.28, -5.37, 40.98], [0.28, -7.93, 40.97], [-1.18, -3.45, 39.66], [-1.18, -6.65, 39.0], [-1.18, -3.45, 37.69], [0.28, -6.65, 37.69], [0.28, -8.58, 37.69], [0.28, -4.73, 37.68], [-1.18, -6.66, 36.37], [-1.18, -3.44, 35.71], [-1.18, -6.66, 34.4], [0.27, -3.44, 34.45], [0.28, -5.37, 34.34], [0.26, -7.93, 34.39], [-1.17, -3.42, 33.09], [-1.18, -6.7, 32.37], [-1.24, -3.47, 31.21], [0.28, -6.69, 31.03], [0.3, -8.67, 30.66], [0.25, -4.71, 31.03], [-1.19, -6.7, 29.79], [-1.18, -9.85, 48.92], [4.65, -6.65, 47.45], [0.28, -9.86, 47.73], [0.28, -11.84, 47.7], [0.28, -1.47, 47.67], [-1.18, -9.87, 46.31], [4.65, -6.65, 45.55], [-1.18, -9.86, 44.32], [-5.55, -6.65, 44.23], [0.28, -2.16, 44.28], [0.28, -11.14, 44.27], [4.65, -6.66, 42.95], [-1.18, -9.86, 42.28], [4.65, -6.65, 40.97], [0.28, -9.86, 40.97], [0.28, -11.79, 40.98], [0.28, -1.52, 40.97], [-1.18, -9.86, 39.66], [4.65, -6.65, 39.0], [-1.18, -9.86, 37.69], [-5.55, -6.65, 37.69], [0.28, -2.17, 37.69], [0.28, -11.14, 37.68], [4.65, -6.66, 36.37], [-1.18, -9.86, 35.71], [4.64, -6.66, 34.4], [0.31, -9.86, 34.38], [0.26, -11.79, 34.35], [0.28, -1.52, 34.37], [-1.19, -9.83, 33.08], [4.64, -6.7, 32.37], [-1.12, -9.89, 31.18], [-5.54, -6.63, 31.06], [0.27, -2.23, 30.93], [0.32, -11.09, 30.79], [4.65, -6.61, 29.82], [1.73, -9.85, 48.92], [-4.09, -6.65, 47.45], [-2.64, -3.45, 47.73], [-2.64, -5.43, 47.7], [-2.64, -7.88, 47.67], [1.73, -9.87, 46.31], [-4.09, -6.65, 45.55], [1.73, -9.86, 44.32], [-2.64, -6.65, 44.23], [-2.64, -8.58, 44.28], [-2.64, -4.73, 44.27], [-4.09, -6.66, 42.95], [1.73, -9.86, 42.28], [-4.09, -6.65, 40.97], [-2.64, -3.45, 40.97], [-2.64, -5.37, 40.98], [-2.64, -7.93, 40.97], [1.73, -9.86, 39.66], [-4.09, -6.65, 39.0], [1.73, -9.86, 37.69], [-2.64, -6.65, 37.69], [-2.64, -8.58, 37.69], [-2.64, -4.73, 37.68], [-4.09, -6.66, 36.37], [1.73, -9.86, 35.71], [-4.09, -6.64, 34.39], [-2.67, -3.44, 34.39], [-2.62, -5.38, 34.36], [-2.64, -7.93, 34.37], [1.74, -9.85, 33.08], [-4.08, -6.68, 32.38], [1.75, -9.95, 29.99], [-2.64, -6.64, 31.04], [-2.64, -8.65, 30.91], [-2.64, -4.69, 30.76], [-4.1, -6.63, 29.8]], "relaxed_positions_A": [[-1.96, -5.06, 7.08], [-0.0, -3.82, 7.25], [3.89, -6.99, 8.18], [-1.94, -4.18, 9.06], [-0.0, -2.99, 9.26], [-1.94, -5.95, 10.65], [0.0, -4.66, 10.94], [3.88, -8.12, 11.86], [-1.94, -5.21, 12.78], [0.0, -4.01, 13.16], [0.0, -0.59, 14.25], [0.0, -5.8, 14.63], [-1.94, -2.88, 15.56], [-1.94, -6.38, 16.48], [0.0, -5.18, 16.87], [0.0, -1.76, 17.95], [3.88, -6.97, 18.33], [-1.94, -4.06, 19.26], [0.0, -1.15, 20.19], [0.0, -6.36, 20.57], [0.0, -2.94, 21.65], [3.88, -8.15, 22.04], [-1.96, -5.25, 22.93], [-0.02, -2.3, 23.93], [3.83, -7.4, 24.14], [-0.03, -3.87, 25.61], [-2.03, -2.69, 25.87], [-2.03, -6.3, 26.6], [-0.03, -3.04, 27.65], [4.0, -8.04, 27.77], [1.93, -5.06, 7.08], [-1.94, -10.23, 7.25], [-3.88, -6.99, 8.18], [1.94, -4.18, 9.06], [-1.94, -9.4, 9.26], [1.94, -5.95, 10.65], [3.88, -4.66, 10.94], [-3.88, -8.12, 11.86], [1.94, -5.21, 12.78], [-1.94, -10.42, 13.16], [-1.94, -7.0, 14.25], [3.88, -5.8, 14.63], [1.94, -2.88, 15.56], [1.94, -6.38, 16.48], [3.88, -5.18, 16.87], [-1.94, -8.17, 17.95], [-3.88, -6.97, 18.33], [1.94, -4.06, 19.26], [-1.94, -7.56, 20.19], [3.88, -6.36, 20.57], [-1.94, -9.35, 21.65], [-3.88, -8.15, 22.04], [1.94, -5.25, 22.92], [-1.93, -8.7, 23.91], [-3.87, -7.38, 24.14], [-1.91, -10.27, 25.62], [1.95, -2.75, 25.79], [1.96, -6.31, 26.54], [-1.89, -9.45, 27.67], [-3.86, -8.22, 27.76], [-0.02, -11.47, 7.08], [1.94, -10.23, 7.25], [0.01, -6.99, 8.18], [-0.0, -10.59, 9.06], [1.94, -9.4, 9.26], [-0.0, -12.37, 10.65], [-3.88, -4.66, 10.94], [0.0, -8.12, 11.86], [0.0, -11.62, 12.78], [1.94, -10.42, 13.16], [1.94, -7.0, 14.25], [-3.88, -5.8, 14.63], [0.0, -9.3, 15.56], [0.0, -12.8, 16.48], [-3.88, -5.18, 16.87], [1.94, -8.17, 17.95], [0.0, -6.97, 18.33], [0.0, -10.47, 19.26], [1.94, -7.56, 20.19], [-3.88, -6.36, 20.57], [1.94, -9.35, 21.65], [0.0, -8.15, 22.04], [0.01, -11.66, 22.95], [1.94, -8.69, 23.88], [0.05, -7.39, 24.13], [1.92, -10.29, 25.84], [0.05, -9.06, 25.85], [0.03, -12.75, 26.63], [1.82, -9.61, 28.01], [-0.08, -8.01, 27.77], [1.74, -3.45, 48.95], [1.74, -6.66, 47.48], [-2.63, -9.87, 47.76], [3.2, -5.43, 47.72], [3.2, -7.89, 47.7], [1.74, -3.46, 46.33], [1.74, -6.65, 45.57], [1.74, -3.45, 44.34], [3.2, -6.66, 44.25], [3.2, -8.58, 44.31], [3.2, -4.73, 44.3], [1.74, -6.66, 42.98], [1.74, -3.45, 42.31], [1.74, -6.66, 41.0], [-2.63, -9.87, 41.0], [3.2, -5.38, 41.0], [3.2, -7.94, 41.0], [1.74, -3.46, 39.69], [1.74, -6.66, 39.02], [1.74, -3.45, 37.71], [3.2, -6.66, 37.71], [3.2, -8.59, 37.71], [3.2, -4.73, 37.71], [1.74, -6.66, 36.4], [1.74, -3.45, 35.73], [1.74, -6.68, 34.4], [-2.62, -9.86, 34.45], [3.19, -5.38, 34.39], [3.21, -7.93, 34.43], [1.74, -3.44, 33.13], [1.74, -6.71, 32.41], [1.74, -3.49, 31.23], [3.18, -6.7, 31.04], [3.18, -8.67, 30.73], [3.22, -4.71, 31.07], [1.74, -6.64, 29.8], [-1.17, -3.45, 48.95], [-1.17, -6.66, 47.48], [0.28, -3.45, 47.76], [0.28, -5.43, 47.72], [0.28, -7.89, 47.7], [-1.17, -3.46, 46.33], [-1.17, -6.65, 45.57], [-1.17, -3.45, 44.34], [0.28, -6.66, 44.25], [0.28, -8.58, 44.31], [0.28, -4.73, 44.3], [-1.17, -6.66, 42.98], [-1.17, -3.45, 42.31], [-1.17, -6.66, 41.0], [0.28, -3.45, 41.0], [0.28, -5.38, 41.0], [0.28, -7.94, 41.0], [-1.17, -3.46, 39.69], [-1.17, -6.66, 39.02], [-1.17, -3.45, 37.71], [0.28, -6.66, 37.71], [0.28, -8.59, 37.71], [0.28, -4.73, 37.71], [-1.17, -6.66, 36.4], [-1.17, -3.45, 35.73], [-1.17, -6.66, 34.41], [0.28, -3.45, 34.46], [0.29, -5.38, 34.39], [0.27, -7.93, 34.43], [-1.17, -3.43, 33.11], [-1.17, -6.7, 32.4], [-1.23, -3.47, 31.21], [0.3, -6.7, 31.04], [0.33, -8.68, 30.71], [0.26, -4.71, 31.07], [-1.17, -6.7, 29.82], [-1.17, -9.86, 48.95], [4.65, -6.66, 47.48], [0.28, -9.87, 47.76], [0.28, -11.85, 47.72], [0.28, -1.48, 47.7], [-1.17, -9.87, 46.33], [4.65, -6.65, 45.57], [-1.17, -9.87, 44.34], [-5.54, -6.66, 44.25], [0.28, -2.17, 44.31], [0.28, -11.15, 44.3], [4.65, -6.66, 42.98], [-1.17, -9.86, 42.31], [4.65, -6.66, 41.0], [0.28, -9.87, 41.0], [0.28, -11.79, 41.0], [0.28, -1.53, 41.0], [-1.17, -9.87, 39.69], [4.65, -6.66, 39.02], [-1.17, -9.87, 37.71], [-5.54, -6.66, 37.71], [0.28, -2.17, 37.71], [0.28, -11.15, 37.71], [4.65, -6.66, 36.4], [-1.17, -9.86, 35.73], [4.65, -6.66, 34.4], [0.32, -9.86, 34.39], [0.27, -11.8, 34.4], [0.29, -1.52, 34.41], [-1.17, -9.85, 33.09], [4.65, -6.7, 32.4], [-1.1, -9.89, 31.18], [-5.54, -6.64, 31.05], [0.28, -2.24, 30.96], [0.33, -11.1, 30.8], [4.65, -6.63, 29.83], [1.74, -9.86, 48.95], [-4.09, -6.66, 47.48], [-2.63, -3.45, 47.76], [-2.63, -5.43, 47.72], [-2.63, -7.89, 47.7], [1.74, -9.87, 46.33], [-4.09, -6.65, 45.57], [1.74, -9.87, 44.34], [-2.63, -6.66, 44.25], [-2.63, -8.58, 44.31], [-2.63, -4.73, 44.3], [-4.09, -6.66, 42.98], [1.74, -9.86, 42.31], [-4.09, -6.66, 41.0], [-2.63, -3.45, 41.0], [-2.63, -5.38, 41.0], [-2.63, -7.94, 41.0], [1.74, -9.87, 39.69], [-4.09, -6.66, 39.02], [1.74, -9.87, 37.71], [-2.63, -6.66, 37.71], [-2.63, -8.59, 37.71], [-2.63, -4.73, 37.71], [-4.09, -6.66, 36.4], [1.74, -9.86, 35.73], [-4.08, -6.64, 34.4], [-2.66, -3.45, 34.4], [-2.61, -5.38, 34.4], [-2.63, -7.94, 34.41], [1.75, -9.86, 33.11], [-4.08, -6.68, 32.4], [1.77, -9.97, 29.96], [-2.62, -6.65, 31.05], [-2.63, -8.66, 30.96], [-2.64, -4.69, 30.79], [-4.08, -6.63, 29.82]], "largest_force_eV_per_A": 0.024}, "notes_on_the_results": {"warnings": ["The comparison with measurements had no search of the whole zone, and took every spin–orbit shift from r²SCAN, so it doesn't test how the edges of Bi₂O₂Se are found here."]}, "run_times": ["structure search with the learned potential PET-MAD and D3 (234 atoms): 504 s on 16 vCPUs (AMD EPYC).", "r²SCAN+rVV10 potentials and edges of a bulk crystal in our DFT code, 2 runs (5 to 6 atoms): 3 to 5 s each on 16 vCPUs (AMD EPYC).", "HSE06 band edges of a bulk crystal in our DFT code, 2 runs (5 to 6 atoms): 5 to 6 s each on 16 vCPUs (AMD EPYC, Intel Xeon).", "r²SCAN+rVV10 relaxation of a slab in our DFT code, 3 runs (90 to 234 atoms): 68 to 751 s each on 16 vCPUs (AMD EPYC).", "r²SCAN+rVV10 single point of a slab in our DFT code (234 atoms): 326 s on 60 vCPUs (AMD EPYC).", "r²SCAN+rVV10 single point of a slab in our DFT code, 2 runs (90 to 144 atoms): 145 to 211 s each on 16 vCPUs (AMD EPYC).", "HSE06 band edges of Bi₂O₂Se, at listed points and over the zone, in our DFT code (5 atoms): 14 s on 16 vCPUs (AMD EPYC).", "HSE06 band edges of Bi₂O₂Se over the zone, without and with spin–orbit coupling, each started from r²SCAN, in our DFT code (5 atoms): 34 s on 16 vCPUs (Intel Xeon).", "HSE06 band edges of MgF₂, at listed points and over the zone, in our DFT code (6 atoms): 9 s on 16 vCPUs (AMD EPYC)."]}